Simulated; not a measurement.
{"property": "local vibrational modes of a defect", "host": "4H-SiC", "formula": "SiC", "defect": "Cl on a site of C paired with Si on a site of C", "symbol": "Cl_C–Si_C", "charge": "+1", "space_group_of_the_host": "P6_3mc", "series": ["Local modes of Si on a site of C paired with another defect, in 4H-SiC", "Local modes of Cl_C–Si_C in 4H-SiC, by charge", "Local modes of Cl_C–Si_C(+1) across hosts"], "method": "Every value is calculated by DFT, and not measured, in the plane-wave PAW program VASP 6.6.1, and is in the meta-GGA r²SCAN unless it's under another method's name. The cell has 96 sites, on the lattice of r²SCAN in our DFT code, with one mean-value k-point, a cutoff of 500 eV and the PAW files C_GW_new, Cl_GW and Si. Its charge has a uniform background, and its forces no correction for that. Each run began with a rough one in PBEsol, from neutral atoms, whose mismatch in charge can set off a BRMIX warning there. The form and spin that it starts from were the lowest at this charge in HSE06, in a search of many sites, shapes and spins in our DFT code, on an earlier build, in which this charge is stable for some Fermi levels. That leaves out states whose carrier spreads into the host's bands. Such a search misses a lower form in about 4% of cases. r²SCAN relaxed that start, and moved the light atom (Si#1) by ±0.02 Å along three axes. The other force constants began as the perfect supercell's in r²SCAN, with guessed springs for new bonds. Those that a local mode needs were then calculated, by further moves along it, until at least 95% of it lay along calculated moves. That analysis is by our own code. To compare methods, the screened hybrid HSE06 and the GGAs PBEsol and RPBE were each set to relax the defect in that cell, and to move it there along the highest of those modes, up to three (only the highest of a degenerate set), allowing for a small change in their shape. All keep that one lattice. Each method's own would change its values. There is no dispersion term, spin–orbit coupling, temperature or zero-point expansion of the lattice.", "lab_check": "For modes of heavier atoms, r²SCAN passed a check against 45 measured lines in semiconductors, with none in an oxide. It found no mode for one. Its harmonic values of the rest were 2.0% off on average and 9% at worst, and its changes between defects in one host were 8% off, with the right sign in 269 of the 270 that were over 3%. HSE06 was about 2% off, and PBEsol and RPBE 3 to 4% too low. Over both H and heavier atoms, 45 isotope shifts were 4.6% off. Most of the measured lines were read in abstracts, reviews and tables, and no mode in a gap of the host's bands was among them.", "known_error": "In 95 defects in oxides, nitrides and other crystals with wide gaps, a cell of about twice this size changed local modes by 0.5% on average and 2.6% at most, but for one that relaxed otherwise. A 2×2×2 k-mesh changed those of about 120 defects by 0.2% on average and 3% at most. Harder PAW files at 950 eV changed 115 defects' modes by 0.5% on average and 7% at most. Moving every atom changed three defects' by at most 0.2%. A mode near a band's edge can count as local in one cell and not in another, and one can be missed if it's weakly localised, above all in a gap, or if it lies mostly on a displaced neighbour. Under 1,000 cm⁻¹ HSE06's values, which come from its forces, are now and then rough. ", "definitions": "A local mode here lies outside the perfect crystal's phonon bands (over 1% above their top, or in a gap and 2.5% clear of them), and has at least 30% of its kinetic energy on the light atoms and their neighbours. The defect's other atoms may have modes of their own, which are given apart, and only where they were calculated and lie over 2% above the bands. The point group is that of the atoms within about 3 Å of the defect, to 0.05 Å. Modes that it makes degenerate are given as one, at their mean, since the cell's shape and its k-points can split them, and can lower the point group too. Wavenumbers are harmonic unless they're called anharmonic, and are for each element's commonest isotope. Whether a mode shows in infrared absorption or Raman scattering isn't calculated. A light atom's force constants and own wavenumbers are with every other atom held, along its three principal axes, and aren't lines of a spectrum. Its quartiles are those of the wavenumbers among which its kinetic energy along that axis is shared once all atoms move. Inside the host's bands these are rough, since they rest mostly on the perfect crystal's force constants, and are no sharp lines. A small v is a vacancy.", "notes": ["In the search r²SCAN preferred a somewhat different structure, so in r²SCAN this one may be metastable."], "structure_in_r²SCAN": {"shape": "One Cl lies on a 4-fold site of C, with 4 Si at 2.24 to 2.60 Å. One Si lies on a 4-fold site of C, with 4 Si at 2.12 to 2.16 Å. Those two atoms are 3.16 Å apart. Of the host's other atoms, these have drawn together: Si–Si from 3.08 to 2.55 Å, Si–Si from 3.08 to 2.53 Å and Si–Si from 3.08 to 2.55 Å.", "point_group": "Cs", "atoms_Å": {"Si#1": "0.000 0.000 0.000", "Si#2": "1.811 1.052 0.333", "Si#3": "0.058 -2.019 0.710", "Si#4": "-1.719 1.062 0.711", "Si#5": "0.049 0.036 -2.160", "Si#6": "-0.529 -0.309 3.370", "Cl#7": "1.605 0.931 2.563"}, "largest_force_left_eV/Å": 0.007}, "electrons_in_r²SCAN": {"net_spin_μB": 0, "least_gap_within_one_spin_at_the_k_point_eV": 0.99, "energies_of_other_net_spins_above_it_unrelaxed_eV": {"2 μB": 0.64}}, "top_of_the_host's_phonon_bands_in_r²SCAN": "956 cm⁻¹, from the force constants of a perfect cell of 160 sites. Those lack the long-range field of the longest longitudinal optical waves, which may lie higher, or in a gap. Without that field a gap among the optical bands can also close, and a mode in it then isn't listed.", "local_modes": [{"r²SCAN_wavenumber_cm⁻¹": 696, "degeneracy": 1, "lies": "in the gap between the host's phonon bands, from 627 to 740 cm⁻¹", "shares_of_its_kinetic_energy": {"Si#1": 0.46, "Si#2": 0.14, "Si#3": 0.11, "Si#4": 0.05, "Si#5": 0.04}, "moves_for_a_longest_of_1": {"Si#1": "-0.71 -0.56 0.42", "Si#2": "0.47 0.28 0.12", "Si#3": "0.02 0.45 -0.18", "Si#4": "0.27 -0.12 -0.13", "Si#5": "0.05 0.04 -0.28"}, "changes_of_bonds_with_those_moves": {"Si#1–Si#2": 1.38, "Si#1–Si#3": -1.13, "Si#1–Si#4": -0.75, "Si#1–Si#5": 0.72}, "direction_of_Si#1's_move": "65° from the c axis", "isotopes_in_r²SCAN": [{"change": "³⁰Si in place of ²⁸Si at Si#1", "wavenumber_cm⁻¹": 685, "shift_cm⁻¹": -10.9}], "by_method_cm⁻¹": {"r²SCAN": 696, "HSE06": 695, "PBEsol": 674, "RPBE": 682}, "methods'_range_as_%_of_their_mean": 3.3}, {"r²SCAN_wavenumber_cm⁻¹": 685, "degeneracy": 1, "lies": "in the gap between the host's phonon bands, from 627 to 740 cm⁻¹", "shares_of_its_kinetic_energy": {"Si#1": 0.44, "Si#4": 0.21, "Si#3": 0.15}, "moves_for_a_longest_of_1": {"Si#1": "0.61 -0.79 -0.07", "Si#2": "-0.09 -0.03 -0.02", "Si#3": "-0.04 0.56 -0.18", "Si#4": "-0.55 0.35 0.23", "Si#5": "-0.03 0.03 0.05", "Si#6": "0.03 -0.05 -0.01"}, "changes_of_bonds_with_those_moves": {"Si#1–Si#2": -0.22, "Si#1–Si#3": -1.32, "Si#1–Si#4": 1.6, "Si#1–Si#5": -0.12}, "direction_of_Si#1's_move": "86° from the c axis", "isotopes_in_r²SCAN": [{"change": "³⁰Si in place of ²⁸Si at Si#1", "wavenumber_cm⁻¹": 675, "shift_cm⁻¹": -10.1}], "by_method_cm⁻¹": {"r²SCAN": 685, "HSE06": 684, "PBEsol": 663, "RPBE": 672}, "methods'_range_as_%_of_their_mean": 3.2}, {"r²SCAN_wavenumber_cm⁻¹": 644, "degeneracy": 1, "lies": "in the gap between the host's phonon bands, from 627 to 740 cm⁻¹", "motion": "It mainly stretches Si#5–Si#1.", "shares_of_its_kinetic_energy": {"Si#1": 0.34, "Si#5": 0.26, "Si#2": 0.12}, "moves_for_a_longest_of_1": {"Si#1": "0.35 0.20 0.92", "Si#2": "-0.53 -0.30 -0.01", "Si#3": "0.00 0.18 -0.05", "Si#4": "0.17 -0.09 -0.03", "Si#5": "-0.04 -0.04 -0.87", "Cl#7": "-0.03 -0.02 -0.09"}, "changes_of_bonds_with_those_moves": {"Si#1–Si#2": -1.14, "Si#1–Si#3": -0.31, "Si#1–Si#4": -0.32, "Si#1–Si#5": 1.77}, "direction_of_Si#1's_move": "24° from the c axis", "isotopes_in_r²SCAN": [{"change": "³⁰Si in place of ²⁸Si at Si#1", "no_value": "It then mixes with other modes, or no longer counts as local."}, {"change": "³⁰Si in place of ²⁸Si at Si#5", "no_value": "It then mixes with other modes, or no longer counts as local."}], "by_method_cm⁻¹": {"r²SCAN": 644, "HSE06": 642, "PBEsol": 624, "RPBE": 631}, "methods'_range_as_%_of_their_mean": 3.1}], "light_atoms_in_r²SCAN": [{"atom": "Si#1", "neighbours_Å": {"Si#2": 2.121, "Si#3": 2.141, "Si#4": 2.142, "Si#5": 2.161}, "principal_axes": [{"axis": "-0.75 -0.53 0.40", "force_constant_eV/Å²": 31.5, "own_wavenumber_cm⁻¹": 553, "quartiles_cm⁻¹": [240, 700, 700]}, {"axis": "-0.56 0.83 0.03", "force_constant_eV/Å²": 29.2, "own_wavenumber_cm⁻¹": 533, "quartiles_cm⁻¹": [230, 600, 680]}, {"axis": "-0.35 -0.20 -0.92", "force_constant_eV/Å²": 23.4, "own_wavenumber_cm⁻¹": 477, "quartiles_cm⁻¹": [210, 420, 640]}]}], "bonds_by_method_Å": {"mean from Si#1 to Si#2, Si#3, Si#4 and Si#5": {"r²SCAN": 2.141, "HSE06": 2.145, "PBEsol": 2.15, "RPBE": 2.147}}, "host_crystal": {"primitive_cell_Å": ["3.0779 0.0000 0.0000", "-1.5390 2.6655 0.0000", "0.0000 0.0000 10.0772"], "supercell_matrices": {"96 sites": [[4, 2, 0], [-2, 2, 0], [1, 2, 1]]}}, "run_times": ["r²SCAN relaxation, force constants and local modes, in VASP, in the small cell (96 atoms): 2,539 s on 16 vCPUs (AMD EPYC).", "HSE06 relaxation and displacements, in VASP, in the small cell (96 atoms): 1,278 s on 32 vCPUs (Intel Xeon).", "PBEsol relaxation and displacements, in VASP, in the small cell (96 atoms): 378 s on 16 vCPUs (AMD EPYC).", "RPBE relaxation and displacements, in VASP, in the small cell (96 atoms): 423 s on 16 vCPUs (AMD EPYC).", "r²SCAN single point at another spin, in VASP, in the small cell (96 atoms): 93 s on 16 vCPUs (AMD EPYC)."]}